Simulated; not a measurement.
{"formula": "Cu2MnCr3S8", "space_group": "Pmna", "property": "magnetic ground state among collinear orders", "method": {"name": "r²SCAN", "program": "dft", "known_error": "On metals of V to Ni other than oxides and halides in our tests, it told rightly whether a magnet has a net moment or is an antiferromagnet in 82 of 96, made strong magnets' net moments 14% too large on average, and gave moments to 13 of 22 that have no magnetic order."}, "notes": ["The moments are spins alone, and a site's is that within a sphere whose radius is about 0.4 of its atom's shortest bond.", "A label such as Cr1 counts that element's sites, in the structure's order.", "The polarisation is averaged over about 0.1 eV.", "Moments that are too large can reverse the polarisation's sign, as they do in iron.", "In our tests r²SCAN made most magnetic metals' net moments too large, a few by over half. A weak moment can be several times too large, and even a large one may not be real.", "Without a U, r²SCAN can turn an insulating sulfide or selenide with moments into a metal, as r²SCAN did GaV₄S₈ in our tests, though most such metals had no gap in HSE06 either."], "caution": "Some of these results are doubtful; see the notes after them.", "values": {"magnetic_order": "ferromagnetic", "kind_of_order_is_decided_in_this_method": true, "net_moment_μB_per_formula_unit": 11.07, "magnetisation_T": 0.54, "site_moments_μB": {"Cu": -0.17, "Mn": 3.2, "Cr1": 2.72, "Cr2": 2.7, "S1": -0.12, "S2": -0.11, "S3": -0.12}, "spin_polarisation_at_fermi_level_percent": 80, "list_of_orders": [{"order": "parallel spins", "energy_meV_per_magnetic_atom": 0}, {"order": "spins opposed in half of the Cr2–Cr2 pairs at 3.48 Å, 1/4 of the Cr2–Mn pairs at 3.48 Å and 1/4 of the Cr1–Cr2 pairs at 3.48 Å", "energy_meV_per_magnetic_atom": 24}, {"order": "spins opposed in none of the Cr2–Cr2 pairs at 3.48 Å, none of the Cr2–Mn pairs at 3.48 Å and half of the Cr1–Cr2 pairs at 3.48 Å", "energy_meV_per_magnetic_atom": 26}, {"order": "spins opposed in all of the Cr2–Cr2 pairs at 3.48 Å, half of the Cr2–Mn pairs at 3.48 Å and half of the Cr1–Cr2 pairs at 3.48 Å", "energy_meV_per_magnetic_atom": 36}, {"order": "Cr opposed to Mn (spins opposed in none of the Cr2–Cr2 pairs at 3.48 Å, all of the Cr2–Mn pairs at 3.48 Å and none of the Cr1–Cr2 pairs at 3.48 Å)", "energy_meV_per_magnetic_atom": 51}]}, "structure": {"cell": {"a": 6.95, "b": 6.964, "c": 9.842}, "sites": [["Cu", "4h", 0, 0.249, 0.3734], ["Mn", "2a", 0, 0, 0], ["Cr", "2d", 0, 0.5, 0], ["Cr", "4g", 0.25, 0.7504, 0.25], ["S", "4h", 0, 0.014, 0.7601], ["S", "4h", 0, 0.484, 0.7569], ["S", "8i", 0.2347, 0.2477, 0.993]], "relaxed_in": "r²SCAN", "starting_structure": "a guess, made by putting other elements into another crystal's structure, and relaxing or resizing it with learned potentials"}, "ground_state": {"method": "r²SCAN", "program": "dft", "energy_above_hull_meV_per_atom": 0}, "notes_on_the_results": {"notes": ["By their coarse meshes of k-points, the list's energies can be several meV off.", "This is the lowest state found from 17 collinear starts. The list's distances and energies, per Mn or Cr atom, are from rougher runs with fewer k-points, on the structure relaxed from parallel spins. With the two compared states relaxed and with the full k-points, the best other state lies 19.2 meV per Mn or Cr atom higher. The list leaves out further states, from +31 up.", "It isn't a half-metal: the minority spin has a gap of 0.55 eV, but the Fermi level lies 0.11 eV below it."]}}